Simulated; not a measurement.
{"property": "segregation of a dopant, solute or vacancy to a planar fault", "host": "GaN", "host_structure": "wurtzite", "fault": "extrinsic stacking fault on (0 0 0 1)", "guest": "Sb on a site of Ga, neutral", "series": ["Guests on sites of Ga at the extrinsic stacking fault on (0 0 0 1) in wurtzite GaN"], "definition": "A segregation energy is that of the cell with the guest at a site, less that with it at the reference, 13.9 Å from the fault's middle. A negative one means that the fault binds the guest. The record is for this charge alone, which needn't be the stable one.", "method": "r²SCAN, with plane waves and PAW, in a fixed periodic cell of 264 sites, in which the faults lie 29 Å apart and the guest 11.0 Å from its images. The learned potential PET-MAD, which knows no charge, relaxed 24 starts, with the guest or its neighbours pushed off each site. r²SCAN relaxed every atom, from each ideal site, and from six pushes of the guest or a neighbour, shaken and without symmetry. The plane waves faded out smoothly about a cutoff of 510 eV, with Gaussian smearing of 0.01 eV, and energies are taken to zero width. The k-mesh was 2×2×1, shifted off Γ. The DFT code's search for lower electronic states ran on each final structure, and included magnetic ones. HSE06 and PBEsol repeated the main sites as single points on r²SCAN's structures, at 480 and 480 eV. The structures were scaled by 1.000 for PBEsol, which brings the pure host to that functional's own volume. There is no spin–orbit coupling, and no vibration or temperature. Neighbours are listed out to 2.37 Å, or to 1.22 times the nearest one's distance if that is more.", "known_errors": "No segregation energy has been checked against a measurement. Wider or longer cells moved ten guests' energies by 0.003 eV (3%) on average, and at most by 0.019. A search with about three times the starts, and harder shakes, changed one of 32 cases drawn at random by over 0.01 eV: an interstitial H, by 0.08. None of those guests had a lone pair.", "doubts": ["Some of these results are doubtful; see the notes after them."], "segregation_energy_on_the_site_nearest_the_fault's_middle_eV": {"r2SCAN": -0.058, "HSE06": -0.096, "PBEsol": -0.022}, "agreement": "The methods agree on the sign. They span 0.074, or 126% of their mean size.", "lowest_site_near_the_fault": {"height_ang": -3.57, "segregation_energy_eV": {"r2SCAN": -0.072, "HSE06": -0.097, "PBEsol": -0.053}}, "sites": [{"height_ang": -0.98, "segregation_energy_eV": {"r2SCAN": -0.058, "HSE06": -0.096, "PBEsol": -0.022}, "r2SCAN": {"without_the_guest": {"stacking": "cubic", "neighbours_ang": "3 N at 1.947, 1 N at 1.953", "bader_charge_e": 1.66}, "neighbours_ang": "1 N at 2.139, 2 N at 2.155, 1 N at 2.182", "move_off_the_site_ang": 0.29, "bader_charge_e": 1.6, "gap_on_a_mesh_that_misses_the_band_edges_eV": 0.92}}, {"height_ang": 1.62, "segregation_energy_eV": {"r2SCAN": -0.06, "HSE06": -0.098, "PBEsol": -0.026}, "r2SCAN": {"without_the_guest": {"stacking": "cubic", "neighbours_ang": "3 N at 1.947, 1 N at 1.953", "bader_charge_e": 1.66}, "neighbours_ang": "1 N at 2.137, 2 N at 2.156, 1 N at 2.201", "move_off_the_site_ang": 0.28, "bader_charge_e": 1.59, "gap_on_a_mesh_that_misses_the_band_edges_eV": 1.01}}, {"height_ang": -3.57, "segregation_energy_eV": {"r2SCAN": -0.072, "HSE06": -0.097, "PBEsol": -0.053}, "r2SCAN": {"without_the_guest": {"stacking": "cubic", "neighbours_ang": "3 N at 1.946, 1 N at 1.954", "bader_charge_e": 1.66}, "neighbours_ang": "1 N at 2.130, 2 N at 2.179, 1 N at 2.192", "move_off_the_site_ang": 0.26, "bader_charge_e": 1.6, "gap_on_a_mesh_that_misses_the_band_edges_eV": 0.83}}, {"height_ang": 4.21, "segregation_energy_eV": {"r2SCAN": 0.024}, "r2SCAN": {"without_the_guest": {"stacking": "hexagonal", "neighbours_ang": "4 N at 1.949", "bader_charge_e": 1.66}, "neighbours_ang": "3 N at 2.109", "move_off_the_site_ang": 0.1, "bader_charge_e": 1.55, "gap_on_a_mesh_that_misses_the_band_edges_eV": 1.4}}, {"height_ang": 11.99, "segregation_energy_eV": {"r2SCAN": 0.0}, "r2SCAN": {"without_the_guest": {"stacking": "hexagonal", "neighbours_ang": "4 N at 1.948", "bader_charge_e": 1.67}, "neighbours_ang": "1 N at 2.131, 2 N at 2.197, 1 N at 2.233", "move_off_the_site_ang": 0.21, "bader_charge_e": 1.59, "gap_on_a_mesh_that_misses_the_band_edges_eV": 0.89}}, {"height_ang": -13.94, "role": "the reference", "stands_at_eV": 0.0, "r2SCAN": {"without_the_guest": {"stacking": "hexagonal", "neighbours_ang": "4 N at 1.948", "bader_charge_e": 1.67}, "neighbours_ang": "1 N at 2.132, 2 N at 2.197, 1 N at 2.233", "move_off_the_site_ang": 0.21, "bader_charge_e": 1.59, "gap_on_a_mesh_that_misses_the_band_edges_eV": 0.85}}], "change_in_the_fault's_energy_for_each_percent_of_those_sites_mJ_per_m2": {"about": "It's an estimate for dilute guests spread at random, with no segregation. One part sums the energies on the 4 atomic planes of Ga nearest the fault, and is uncertain by about 0.4, from the reference alone. The other is from the fault's own stress, as each per cent changes the lattice by +0.171%, taken as alike along all axes.", "r2SCAN": -2.0, "its_parts": {"from_the_sites": -3.0, "from_the_lattice": 1.0}}, "relaxation_volume_at_the_reference_from_the_cell's_pressure_r2SCAN_ang3": 11.7, "clean_fault_r2SCAN": {"energy_mJ_per_m2": 78.7, "expansion_along_the_normal_ang": 0.013, "volume_for_each_site_ang3": 11.38}, "perfect_crystal_r2SCAN": {"space_group": "P6_3mc (186)", "unstrained_cell_to_which_the_indices_refer": {"a_ang": 3.184, "b_ang": 3.184, "c_ang": 5.184, "alpha": 90.0, "beta": 90.0, "gamma": 120.0}, "bulk_modulus_at_fixed_shape_and_sites_GPa": 197, "unstrained_gap_eV": 2.37}, "structures_r2SCAN": {"about": "The atoms are those nearest the guest, in Å from it, with z along the fault's normal.", "cell_ang": [[9.551, -5.514, 0.0], [0.0, 11.029, 0.0], [0.0, 0.0, 28.526]], "at_a_height_of_-0.98_ang": ["Sb 0.000 0.000 0.000", "N 0.000 2.015 -0.716", "N -1.835 -0.690 -0.895", "N 1.835 -0.690 -0.895", "N 0.000 0.401 2.145", "Ga 0.000 -1.538 2.526", "Ga -1.609 -2.492 -0.112", "Ga 1.609 -2.492 -0.112", "Ga 3.279 0.291 -0.114", "Ga -3.279 0.291 -0.114", "Ga 1.640 1.262 2.584", "Ga -1.640 1.262 2.584", "Ga -1.646 -0.671 -2.800", "Ga 1.646 -0.671 -2.800", "Ga 1.605 3.007 -0.084", "Ga -1.605 3.007 -0.084", "Ga 0.000 2.066 -2.715", "N -1.597 -2.457 1.856", "N 1.597 -2.457 1.856", "N 0.000 -3.406 -0.756"], "at_the_reference": ["Sb 0.000 0.000 0.000", "N -1.741 -1.006 -0.707", "N 1.629 -1.196 -0.861", "N -0.221 2.009 -0.862", "N -0.240 -0.140 2.216", "Ga 1.423 2.699 -0.080", "Ga 3.049 -0.118 -0.079", "Ga -0.194 1.754 2.605", "Ga 1.423 -1.047 2.605", "Ga -1.802 2.736 -0.073", "Ga 1.469 -2.929 -0.073", "Ga 1.478 -1.051 -2.757", "Ga -0.171 1.805 -2.758", "N -0.140 -0.081 -3.304", "Ga -1.738 -1.004 -2.685", "Ga -1.752 -2.864 -0.048", "Ga -3.355 -0.086 -0.048", "Ga -1.837 -1.061 2.632", "N 1.393 2.648 1.885", "N 2.990 -0.119 1.885", "N 3.007 1.735 -0.718"]}, "notes_on_the_results": {"doubts": ["The lowest form found isn't the same at every site, so a lower one may have been missed at some."]}, "run_times": ["r²SCAN relaxation of the perfect crystal, in the DFT code (4 atoms): 12 s on 8 vCPUs (AMD EPYC).", "r²SCAN relaxation of a fault, with single points of it and of the perfect crystal, in the DFT code (22 atoms): 70 s on 16 vCPUs (AMD EPYC).", "a search of a guest's sites and forms on the learned potential PET-MAD (264 atoms): 172 s on 16 vCPUs (AMD EPYC).", "r²SCAN runs of the wide cell without a guest, in the DFT code, 2 runs (264 atoms): 29 to 280 s each on 16 vCPUs (AMD EPYC, Intel Xeon).", "r²SCAN relaxation and single point of a guest at one site, in the DFT code, 42 runs (264 atoms): 503 to 2,335 s each on 16 vCPUs (AMD EPYC, Intel Xeon).", "HSE06 single points on r²SCAN's structures, in the DFT code (264 atoms): 5,890 s on 32 vCPUs (Intel Xeon).", "PBEsol search for the perfect crystal's volume, in the DFT code (4 atoms): 4 s on 8 vCPUs (AMD EPYC).", "PBEsol single points on r²SCAN's structures, in the DFT code, 4 runs (264 atoms): 412 to 619 s each on 16 vCPUs (AMD EPYC, Intel Xeon, Intel Xeon 6975P-C)."]}